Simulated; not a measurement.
{"series": "Ni clusters on bare C54-TiSi₂(001)", "what_changes": "the number of atoms", "about": "These values are gathered from the members' own records, and the series may have further members that aren't given here. A pair of members is compared in the methods that have both. The methods disagree on it if two put it in opposite orders, each by more than any stated margin, and it's otherwise too close to tell if one is within that margin. Signs are counted likewise. A percentage is null where the mean size is within the margin. Agreement between methods doesn't show that they're right.", "quantities": [{"quantity": "energy per atom over the bulk metal, in eV", "methods_and_checks": ["Slab DFT in our DFT code, on the lowest flat and heaped clusters that a search with learned potentials and DFT found. Each semilocal method relaxed those, and any hybrid's or VASP's values are single points. A positive binding is a gain. One that breaks or much stretches a bond of the slab counts as reacted, and is used only where no other was found, or where most clusters react. A cluster is heaped if an atom sits on top of others, or stands over 1.2 Å above one and clearly further from the slab, so an upright one counts. Any other is called flat, and can be tilted, puckered or even three-dimensional. Either may be a saddle. This method missed our own marks against measurements. In r²SCAN+rVV10, dimers' binding on metals had a median error of 47% (0.09 eV; always guessing the measured median gives 34%), too strong in 6 of 14, with the right sign in 10 of 11 changes over 0.1 eV. Lone atoms' binding, nearly all on metals, had a median error of 26% (0.53 eV; always guessing the measured median gives 15%), too strong in 21 of 26, with the right sign in 48 of 62 changes over 0.1 eV. Whether the flat cluster of six is the lower gave the observed wetting in 50 of 59 pairs, and wrongly said 'wets' in 9 and 'does not wet' in 0, while guessing that metals alone are wetted gets 50. No nitride, silica or passivated face was among these. The search can miss a form's lowest cluster, and the slab, its mesh or a sheet's cell can be too small. A search of twice the effort from another seed, on 25 random pairs whose surface mostly stays intact, ended over 0.1 eV lower for 8 of 129 structures and as much higher for 1 (by at most 1.2 eV, or 11% of that one's binding against free atoms). It found 6 forms that the first hadn't, and missed 3. With a denser mesh (and a metal one layer thicker) or a wider sheet, the binding per atom of 12 clusters of four against free atoms moved by at most 0.09 eV (2%). Heaped less flat moved by at most 0.11 eV (10% of its mean size), but for one case whose new search missed the lowest heap, by 2.0 eV."], "members": [{"member": "2 atoms", "note": "The surface reacts, and a lower structure may well have been missed.", "r²SCAN+rVV10": -1.61, "RPBE": -1.32}, {"member": "3 atoms", "note": "The surface reacts, and a lower structure may well have been missed.", "r²SCAN+rVV10": -1.64, "RPBE": -1.39}], "agreement": {"margin": 0.04, "RPBE against r²SCAN+rVV10": {"on_each_member's_sign": {"agree": 2, "disagree": 0}, "on_each_pair's_order": {"agree": 0, "disagree": 0, "too_close_to_tell": 1}, "mean_difference": 0.27, "mean_absolute_difference_as_percent_of_the_mean_size": 16.6, "mean_absolute_difference_in_changes_between_members_as_percent_of_their_mean_size": null}}}]}